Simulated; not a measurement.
{"step": "SiClF3* → SiF3* + Cl*", "face": "NiSi(111)", "method": "r²SCAN+rVV10 single points in two plane-wave PAW programs, our DFT code and VASP 6.6.1 (at 600 eV, mostly on its GW or hard potentials, with real-space projectors and from a rough start in RPBE), on a saddle and the minima on its two sides, as rev-vdW-DF2 made them from a learned potential's path. They share the slab of 90 atoms, the k-mesh and the smearing. Both values are without spin, so that they can be compared. rev-vdW-DF2 found no moment at the saddle, though r²SCAN may have a lower, magnetic state. The minima needn't be the lowest states of the reactants and products, and a star marks what is adsorbed. This tests the programs, and says nothing of the functional's own error.", "bonded": {"before": "no bond to the slab", "top": "Si to 1 Si", "after": "Si to 1 Si; Cl to 1 Si"}, "top_above_the_minimum_before_it_eV": {"our DFT code": 0.472, "VASP": 0.476, "difference": "0.004 eV, 0.8% of their mean size"}, "top_above_the_minimum_after_it_eV": {"our DFT code": 1.415, "VASP": 1.425, "difference": "0.010 eV, 0.7% of their mean size"}, "run_times": ["r²SCAN+rVV10 single point on a slab in our DFT code, with a search for lower electronic states, 3 runs (95 atoms): 257 to 275 s each on 16 vCPUs (AMD EPYC)."]}